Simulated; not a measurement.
{"formula": "La2Ni4AgSi3", "space_group": "P-4m2", "property": "plasma frequency and Fermi velocity", "method": {"name": "r²SCAN", "program": "The DFT code and BoltzTraP2 26.3.1", "known_error": "In our tests on 28 metals, its plasma frequencies missed the measured ones by 13% in the median and were mostly too high, most of all in the magnets Fe and FeSn, at 1.7 and 2.6 times the measured."}, "notes": ["BoltzTraP2 interpolated the bands from 312 irreducible k-points. The sums over the Fermi surface are at 300 K, without spin–orbit coupling. The plasma frequency is Drude's, unscreened. All electrons are taken to have one mean free path λ, which isn't calculated. Correlations that make electrons heavier are left out."], "values": {"plasma_frequency_eV": 3.99, "rms_fermi_velocity_1e5_m_per_s": 3.87, "resistivity_times_mean_free_path_1e-16_ohm_m2": 13.0, "lowest_plasma_frequency_eV": 2.76, "highest_plasma_frequency_eV": 4.48, "resistivity_times_mean_free_path_along_best_axis_1e-16_ohm_m2": 10.4, "resistivity_times_mean_free_path_along_worst_axis_1e-16_ohm_m2": 25.6}, "structure": {"cell": {"a": 4.166, "c": 9.631}, "sites": [["La", "2g", 0, 0.5, 0.246], ["Ni", "1a", 0, 0, 0], ["Ni", "1b", 0.5, 0.5, 0], ["Ni", "2g", 0, 0.5, 0.6423], ["Ag", "1c", 0.5, 0.5, 0.5], ["Si", "1d", 0, 0, 0.5], ["Si", "2g", 0, 0.5, 0.8833]], "relaxed_in": "r²SCAN", "starting_structure": "a guess, made by putting other elements into a known structure and scaling its cell"}, "ground_state": {"method": "r²SCAN", "program": "dft", "energy_above_hull_meV_per_atom": 84, "magnetic_order": "none"}, "notes_on_the_results": {"notes": ["The plasma frequency is 4.48 eV in the ab plane and 2.76 along c, with a root mean square of 3.99. On their own k-mesh, these sums have 0.68 states per eV and atom at the Fermi level.", "The resistivity times λ is 10.4 × 10⁻¹⁶ Ω m² in the ab plane and 25.6 along c, with a harmonic mean of 13.0."]}, "run_times": {"this_property": ["r²SCAN single point with band energies (10 atoms, 256 k-points, bands at 56 k-points): 19 s on 4 vCPUs (AMD EPYC).", "r²SCAN single point with band energies, 4 runs (10 atoms, 256 k-points): from 11 s (bands at 126 k-points) to 29 s (bands at 320 k-points) on 16 vCPUs (AMD EPYC), summing to 82 s.", "BoltzTraP2, band interpolation and Boltzmann transport, 3 runs (10 atoms, 7 bands): from 3 s (126 irreducible k-points) to 4 s (312 irreducible k-points) on 4 vCPUs (AMD EPYC), summing to 11 s.", "Together these used 24 vCPU-minutes."]}}